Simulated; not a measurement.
{"material": "R-3m RbHoO₂(10-14) on Ia-3 Lu₂O₃(110)", "family": "junctions of semiconductors and insulators", "design": {"substrate": "Lu2O3", "film": "RbHoO2", "fit": 1}, "method": "One abrupt interface between two stoichiometric slabs in vacuum, at 0 K, with the film strained to the substrate. Indices are on the axes of each space group's standard setting. Each crystal was relaxed beforehand in r²SCAN+rVV10 in VASP. The learned potential PET-MAD ranked its faces and endings, and with D3 chose the arrangement, and but for magnetic metals and some other magnets set the film's thinning and inner displacements and each slab's far face, which DFT holds as they are. r²SCAN+rVV10 in our DFT code (PAW, 480 eV, dipole correction) relaxed up to 6 Å on each side of the interface, and the same atoms of each slab alone, for up to three pairs of endings. The values are those of the pair with the highest work of separation less the cost of its two cuts, which is the potential's less what the bare slabs gain in DFT. Band edges are those of the unstrained bulk crystals in HSE06, plus any spin–orbit shift from r²SCAN in VASP, lined up by the atoms' potentials in each slab's middle, and followed to the interface along any field there.", "check_against_measurements": {"summary": "The valence offsets were compared with published measurements on 103 pairs, whatever face was measured, and the conduction offsets on 40, many of them derived from measured gaps. They were 0.91 and 0.93 eV off (root mean square). Half of the valence offsets were within 0.38 eV, but 19 missed by over 1 eV, and the worst by 3.9 eV. Sorted afterwards, those with a face that is said to be made neutral by a partly filled plane, or with a warning of a field, did no better than predicting no change, and those with a gap of over 6 eV were about 1.2 eV off. The work and the dipole are unchecked. About a fifth of the library was added after this comparison: most of its magnets, ordered alloys and semimetals, every crystal of over 24 atoms, and those with Pr, Nd or a noble gas.", "properties": {"valence offset": {"bar": "missed, with a mean error in a change of 0.92 eV, against a bar of 0.35 and 1.76 for predicting no change", "least_change_taken_as_resolved": "0.95 eV"}, "conduction offset": {"bar": "missed, with a mean error in a change of 0.70 eV, against a bar of 0.35 and 1.42 for predicting no change", "least_change_taken_as_resolved": "0.95 eV"}}}, "warnings": ["The 4f electrons of Ho and Lu are held in the core, as for a trivalent atom, by pslibrary's PAW files with an added f projector that was set by agreement with VASP.", "Only those faces of Lu₂O₃ that have small cells were tried, so it may have one of lower energy.", "Nothing tests how far the two crystals would react in time, or whether this interface could be grown. Other faces, endings or oxygen contents can give very different values."], "caution": "Some of these results are doubtful; see the notes after them.", "substrate": {"formula": "Lu2O3", "space_group": "Ia-3", "face": "(110)", "cells_in_the_ending": 1, "outer_planes_before_relaxing": "Lu₃O₃, LuO₃ at 0.4 Å, LuO₃ at 1.8 Å, Lu₃O₂ at 2.2 Å", "on_the_relaxed_bare_face": "each element's outermost atom lies at a depth of 0.0 Å for O and 0.1 Å for Lu", "hse06_gap_eV": 5.72, "r2scan_rvv10_gap_without_spin_orbit_coupling_eV": 4.64, "spin_orbit_coupling_included": true, "bare_ionisation_energy_eV": 6.0, "bare_electron_affinity_eV": 0.29}, "film": {"formula": "RbHoO2", "space_group": "R-3m", "face": "(10-14)", "cells_in_the_ending": 1, "outer_planes_before_relaxing": "RbHoO, O at 0.5 Å, RbHoO at 2.7 Å", "on_the_relaxed_bare_face": "each element's outermost atom lies at a depth of 0.0 Å for Rb, 0.4 Å for O and 0.7 Å for Ho", "note": "The lattice lengths are the unstrained crystal's, and the bare levels the strained film's.", "hse06_gap_eV": 5.06, "r2scan_rvv10_gap_without_spin_orbit_coupling_eV": 4.07, "spin_orbit_coupling_included": true, "bare_ionisation_energy_eV": 4.22, "bare_electron_affinity_eV": -0.84}, "fit": "6 cells of RbHoO₂(10-14) on 2 of Lu₂O₃(110), with [1-210] along [001], in 148.3 Å² and 392 atoms; the film is strained by −0.9% and −4.7% in the plane and +2.5% along its normal", "values": {"valence_offset_eV": 0.34, "conduction_offset_eV": -0.31, "work_of_separation_J_per_m2": 1.43, "shortest_distance_across_A": 2.17, "interface_dipole_eV": -1.44, "alignment": "straddling (type I), with the lower conduction edge in RbHoO₂ and the higher valence edge in RbHoO₂"}, "standard_errors": {"work_of_separation_J_per_m2": 0.01, "valence_offset_eV": 0.11, "conduction_offset_eV": 0.11}, "definitions": {"valence_offset_eV": "The film's valence edge less the substrate's.", "conduction_offset_eV": "The film's conduction edge less the substrate's.", "work_of_separation_J_per_m2": "The energy to part the interface into two relaxed slabs, with the film still strained.", "shortest_distance_across_A": "The shortest distance between an atom of the substrate and one of the film.", "interface_dipole_eV": "How far joining raises the film's levels against the substrate's, from where a common vacuum level puts them.", "standard_errors": "Rough allowances for tied endings, a field in a slab, charge in r²SCAN's bands or a semimetal's gap on the k-mesh. They aren't statistical, and leave out the method's own error."}, "search": ["the learned potential PET-MAD, with D3's dispersion, relaxed 64 placings of 2 pairs of endings, and has a work of separation of 1.42 J/m² for this one", "Lu₂O₃ ends, before relaxing and in one cell of its face, in Lu₃O₃, LuO₃ at 0.4 Å, LuO₃ at 1.8 Å, Lu₃O₂ at 2.2 Å", "RbHoO₂ ends, before relaxing and in one cell of its face, in RbHoO, O at 0.5 Å, RbHoO at 2.7 Å", "the potential has no spin, and was given Y in place of Ho"], "other_endings": ["in the same DFT with Lu₂O₃ ending in LuO₃, Lu₃O₂ at 0.4 Å, O at 0.6 Å, Lu₃O₃ at 2.0 Å, which ranks 0.02 J/m² behind: valence offset +0.56 eV, conduction offset −0.09 eV, dipole −1.43 eV and work of separation 1.40 J/m², with a bare ionisation energy of 6.21 eV for Lu₂O₃ and O–Lu nearest across (its joined cell's furthest atom, of O, moved 1.44 Å; less sure, for a rearranged joined cell)", "another pair of endings ties with the first, in this ranking or in the potential's alone, so its values could have come first"], "bonding": "shortest distance across 2.17 Å (O–Lu, the film's atom first); contacts within 1.17 times their covalent radii and 0.7 Å of both atoms' shortest: O–Lu 4.0 per nm² at 2.17–2.21 Å, Ho–O 4.0 per nm² at 2.26–2.52 Å, Rb–O 5.4 per nm² at 2.62–3.03 Å, Rb–Lu 0.7 per nm² at 3.30 Å", "structure": {"cell_A": [[5.912, 8.36, 0.0], [-11.824, 8.36, 0.0], [0.0, 0.0, 51.84]], "symbols": "O Lu O O Lu Lu O O Lu O Lu O O O Lu Lu O O O Lu O Lu O O Lu Lu O O Lu O Lu O O O Lu Lu O O O Lu O Lu O O Lu Lu O O Lu O Lu O O O Lu Lu O O O Lu O Lu O O Lu Lu O O Lu O Lu O O O Lu Lu O O O Lu O Lu O O Lu Lu O O Lu O Lu O O O Lu Lu O O O Lu O Lu O O Lu Lu O O Lu O Lu O O O Lu Lu O O O Lu O Lu O O Lu Lu O O Lu O Lu O O O Lu Lu O O O Lu O Lu O O Lu Lu O O Lu O Lu O O O Lu Lu O O O Lu O Lu O O Lu Lu O O Lu O Lu O O O Lu Lu O O O Lu O Lu O O Lu Lu O O Lu O Lu O O O Lu Lu O O O Lu O Rb Ho O O Rb Ho O O Rb Ho O O Rb Ho O O Rb Ho O O Rb Ho O O Rb Ho O O Rb Ho O O Rb Ho O O Rb Ho O O Rb Ho O O Rb Ho O O Rb Ho O O Rb Ho O O Rb Ho O O Rb Ho O O Rb Ho O O Rb Ho O O Rb Ho O O Rb Ho O O Rb Ho O O Rb Ho O O Rb Ho O O Rb Ho O O Rb Ho O O Rb Ho O O Rb Ho O O Rb Ho O O Rb Ho O O Rb Ho O O Rb Ho O O Rb Ho O O Rb Ho O O Rb Ho O O Rb Ho O O Rb Ho O O Rb Ho O O Rb Ho O O Rb Ho O O Rb Ho O O Rb Ho O O Rb Ho O O Rb Ho O O Rb Ho O O Rb Ho O O Rb Ho O O Rb Ho O O Rb Ho O", "substrate_atoms": 200, "positions_from_the_learned_potential_A": [[0.83, 4.13, 6.82], [-7.64, 8.57, 7.05], [-8.11, 10.65, 6.9], [-5.39, 14.08, 7.04], [1.49, 2.15, 7.22], [4.46, 6.32, 7.26], [2.37, 6.75, 7.06], [-3.62, 10.23, 7.41], [-1.2, 4.03, 7.4], [-9.64, 8.37, 7.44], [1.67, 5.17, 8.49], [5.08, 7.59, 8.77], [-6.75, 9.13, 8.83], [-7.91, 13.41, 8.8], [-7.57, 11.25, 8.91], [-1.66, 7.02, 8.82], [-5.45, 11.64, 9.07], [2.0, 3.0, 9.1], [-0.44, 5.22, 9.06], [-4.6, 9.59, 9.17], [-0.72, 8.26, 10.42], [4.23, 6.41, 10.55], [1.97, 6.21, 10.5], [-0.43, 2.23, 10.69], [-4.42, 12.55, 10.76], [-7.4, 8.36, 10.78], [-5.46, 14.49, 10.84], [-7.89, 10.52, 11.0], [-10.14, 10.32, 10.99], [-5.19, 8.43, 11.11], [-1.28, 7.18, 12.35], [-5.46, 11.49, 12.43], [-7.9, 13.77, 12.44], [-0.45, 5.08, 12.51], [1.67, 5.5, 12.59], [-4.24, 9.68, 12.59], [1.98, 3.36, 12.67], [0.83, 7.59, 12.75], [-10.99, 9.13, 12.76], [-7.59, 11.63, 12.83], [3.79, 8.36, 14.08], [-4.63, 12.68, 14.16], [-2.25, 6.5, 14.17], [-8.16, 10.13, 14.32], [4.43, 6.27, 14.4], [1.48, 2.09, 14.4], [-0.7, 2.41, 14.49], [2.25, 6.04, 14.64], [1.67, 8.22, 14.64], [-6.74, 12.55, 14.72], [-4.24, 9.27, 15.97], [2.12, 3.41, 16.05], [-0.83, 4.95, 16.06], [-10.85, 9.18, 16.13], [-1.67, 7.04, 16.21], [-7.59, 11.22, 16.21], [0.45, 7.46, 16.29], [4.94, 7.13, 16.37], [-6.36, 9.41, 16.38], [1.28, 5.36, 16.45], [-6.62, 12.45, 17.7], [1.28, 2.23, 17.78], [-3.93, 10.41, 17.79], [2.51, 6.41, 17.94], [-7.39, 8.36, 18.02], [-1.48, 4.18, 18.02], [-8.42, 10.31, 18.11], [-1.98, 6.31, 18.26], [-7.19, 14.49, 18.26], [0.7, 4.27, 18.34], [-7.25, 11.33, 19.62], [0.43, 7.3, 19.67], [-10.83, 9.63, 19.73], [-6.39, 9.23, 19.82], [-4.27, 9.61, 19.78], [1.66, 5.48, 19.84], [4.96, 7.56, 19.92], [-5.13, 11.74, 19.95], [-8.05, 13.3, 20.01], [-1.7, 7.39, 20.09], [0.77, 4.2, 21.41], [-7.59, 8.5, 21.62], [-8.14, 10.68, 21.49], [-5.14, 14.28, 21.59], [1.48, 2.09, 21.78], [4.42, 6.29, 21.68], [2.25, 6.61, 21.7], [-3.68, 10.22, 21.79], [-1.38, 3.96, 22.15], [-9.75, 8.38, 22.09], [1.65, 5.07, 23.17], [5.14, 7.59, 23.31], [-6.64, 9.32, 23.57], [-8.01, 13.42, 23.29], [-7.52, 11.42, 23.55], [-1.61, 7.14, 23.45], [-5.14, 11.87, 23.55], [2.04, 3.0, 23.67], [-0.42, 5.32, 23.76], [-4.59, 9.65, 23.64], [-2.13, 12.49, 6.82], [1.23, 8.57, 7.05], [0.76, 10.65, 6.9], [-2.43, 5.72, 7.04], [-1.47, 10.51, 7.22], [-4.41, 6.32, 7.26], [-6.49, 6.75, 7.06], [-0.66, 1.87, 7.41], [-4.16, 12.39, 7.4], [-0.77, 8.37, 7.44], [-7.2, 5.17, 8.49], [-3.79, 7.59, 8.77], [2.12, 9.13, 8.83], [-4.96, 5.05, 8.8], [1.3, 11.25, 8.91], [-4.62, 15.38, 8.82], [-2.5, 3.28, 9.07], [-0.96, 11.36, 9.1], [-3.39, 13.58, 9.06], [-1.64, 1.23, 9.17], [-9.59, 8.26, 10.42], [-4.64, 6.41, 10.55], [-6.9, 6.21, 10.5], [-3.39, 10.59, 10.69], [-1.47, 4.19, 10.76], [1.47, 8.36, 10.78], [-2.51, 6.13, 10.84], [0.98, 10.52, 11.0], [-1.27, 10.32, 10.99], [3.67, 8.43, 11.11], [-4.24, 15.54, 12.35], [-2.51, 3.13, 12.43], [-4.94, 5.41, 12.44], [-3.4, 13.44, 12.51], [-7.19, 5.5, 12.59], [-1.28, 1.32, 12.59], [-0.97, 11.72, 12.67], [-8.04, 7.59, 12.75], [-2.12, 9.13, 12.76], [-4.63, 3.27, 12.83], [-5.08, 8.36, 14.08], [-1.67, 4.32, 14.16], [-5.21, 14.86, 14.17], [0.7, 10.13, 14.32], [-4.43, 6.27, 14.4], [-1.48, 10.45, 14.4], [-3.66, 10.77, 14.49], [-6.62, 6.04, 14.64], [-7.19, 8.22, 14.64], [-3.79, 4.18, 14.72], [-1.28, 0.91, 15.97], [-0.83, 11.77, 16.05], [-3.79, 13.31, 16.06], [-1.98, 9.18, 16.13], [-4.63, 15.4, 16.21], [1.28, 11.22, 16.21], [-8.42, 7.46, 16.29], [-3.93, 7.13, 16.37], [2.51, 9.41, 16.38], [-7.59, 5.36, 16.45], [-3.66, 4.09, 17.7], [-1.67, 10.59, 17.78], [-0.97, 2.05, 17.79], [-6.36, 6.41, 17.94], [1.48, 8.36, 18.02], [-4.43, 12.54, 18.02], [0.45, 10.31, 18.11], [-4.94, 14.68, 18.26], [-4.24, 6.13, 18.26], [-2.25, 12.63, 18.34], [-4.22, 3.01, 19.62], [-8.42, 7.35, 19.74], [-1.99, 9.52, 19.64], [2.53, 9.25, 19.79], [-1.26, 1.36, 19.88], [-7.16, 5.56, 19.82], [-3.92, 7.5, 19.94], [-2.1, 3.44, 20.08], [-5.07, 4.95, 20.02], [-10.53, 7.5, 20.08], [-2.16, 12.61, 21.32], [1.23, 8.47, 21.38], [0.7, 10.64, 21.41], [-2.22, 5.92, 21.67], [-1.49, 10.45, 21.59], [-4.39, 6.27, 21.81], [-6.52, 6.64, 21.7], [-0.77, 1.8, 22.01], [-4.25, 12.35, 21.71], [-0.86, 8.38, 21.97], [-7.13, 5.05, 23.06], [-3.66, 7.73, 23.39], [1.79, 8.84, 23.48], [-5.01, 4.86, 23.31], [1.09, 11.1, 23.54], [-4.65, 15.25, 23.42], [-2.6, 2.96, 23.73], [-1.12, 11.28, 23.54], [-8.55, 6.3, 23.88], [3.85, 9.22, 23.61], [-10.89, 8.5, 44.6], [-4.16, 14.2, 45.02], [-1.18, 12.08, 44.26], [-7.37, 6.01, 44.1], [-1.23, 12.12, 42.09], [-10.26, 8.05, 41.86], [-7.39, 6.02, 41.78], [-3.61, 13.8, 41.42], [-7.3, 5.98, 39.45], [5.28, 7.52, 39.14], [-3.6, 13.78, 39.14], [-9.73, 7.66, 38.82], [-3.59, 13.8, 36.84], [-6.78, 5.59, 36.53], [-9.74, 7.68, 36.53], [-6.02, 15.49, 36.22], [-9.74, 7.69, 34.24], [-3.07, 13.41, 33.93], [-6.03, 15.5, 33.93], [-6.25, 5.2, 33.62], [-6.02, 15.52, 31.63], [-9.21, 7.31, 31.32], [-6.26, 5.21, 31.32], [-2.54, 13.02, 31.01], [-6.25, 5.16, 29.03], [-5.49, 15.16, 28.38], [-2.55, 12.95, 28.66], [-8.66, 6.79, 28.44], [-2.59, 12.89, 26.43], [-1.73, 10.34, 25.91], [-4.75, 12.36, 25.84], [-4.88, 14.61, 25.53], [-4.98, 4.32, 44.6], [1.75, 10.02, 45.02], [4.74, 7.9, 44.26], [-1.46, 1.83, 44.1], [4.68, 7.94, 42.09], [-4.34, 3.87, 41.86], [-1.48, 1.84, 41.78], [2.3, 9.62, 41.42], [-1.39, 1.79, 39.45], [-0.64, 11.7, 39.14], [2.32, 9.6, 39.14], [-3.82, 3.48, 38.82], [2.32, 9.62, 36.84], [-0.87, 1.41, 36.53], [-3.82, 3.5, 36.53], [-0.11, 11.3, 36.22], [-3.82, 3.51, 34.24], [2.85, 9.23, 33.93], [-0.11, 11.32, 33.93], [-0.34, 1.02, 33.62], [-0.11, 11.34, 31.63], [-3.3, 3.13, 31.32], [-0.34, 1.03, 31.32], [3.37, 8.84, 31.01], [-0.33, 1.03, 29.03], [0.44, 10.92, 28.6], [3.46, 8.84, 28.7], [-2.71, 2.67, 28.38], [3.56, 8.98, 25.8], [4.26, 6.23, 25.67], [1.31, 8.34, 25.81], [1.09, 10.6, 25.7], [-8.92, 11.29, 44.6], [-8.1, 8.62, 45.02], [-5.12, 6.51, 44.26], [-5.4, 8.79, 44.1], [-5.17, 6.55, 42.09], [-8.28, 10.84, 41.86], [-5.42, 8.81, 41.78], [-7.55, 8.23, 41.42], [-5.33, 8.76, 39.45], [1.34, 1.94, 39.14], [-7.54, 8.21, 39.14], [-7.76, 10.45, 38.82], [-7.53, 8.23, 36.84], [-4.81, 8.37, 36.53], [-7.77, 10.46, 36.53], [-9.96, 9.91, 36.22], [-7.76, 10.48, 34.24], [-7.01, 7.84, 33.93], [-9.97, 9.93, 33.93], [-4.28, 7.98, 33.62], [-9.97, 9.95, 31.63], [-7.24, 10.09, 31.32], [-4.28, 8.0, 31.32], [-6.48, 7.45, 31.01], [-4.26, 7.98, 29.03], [-9.41, 9.47, 28.73], [-6.48, 7.37, 28.72], [-6.62, 9.65, 28.35], [-6.47, 7.33, 26.49], [-5.64, 4.85, 26.07], [-8.62, 6.76, 26.08], [-8.88, 8.96, 26.1], [-3.01, 7.11, 44.6], [-2.19, 4.44, 45.02], [0.79, 2.33, 44.26], [0.51, 4.61, 44.1], [0.74, 2.37, 42.09], [-2.37, 6.66, 41.86], [0.49, 4.63, 41.78], [-1.64, 4.05, 41.42], [0.58, 4.58, 39.45], [-4.58, 6.12, 39.14], [-1.62, 4.03, 39.14], [-1.85, 6.27, 38.82], [-1.62, 4.05, 36.84], [1.11, 4.19, 36.53], [-1.85, 6.28, 36.53], [-4.05, 5.73, 36.22], [-1.85, 6.3, 34.24], [-1.1, 3.66, 33.93], [-4.05, 5.75, 33.93], [1.63, 3.8, 33.62], [-4.05, 5.77, 31.63], [-1.33, 5.91, 31.32], [1.63, 3.82, 31.32], [-0.57, 3.27, 31.01], [1.67, 3.84, 29.04], [-3.45, 5.34, 28.78], [-0.5, 3.28, 28.71], [-0.64, 5.55, 28.39], [-0.49, 3.28, 26.48], [0.51, 1.04, 25.38], [-2.68, 2.92, 26.11], [-2.79, 5.06, 26.16], [-6.95, 14.07, 44.6], [-6.13, 11.41, 45.02], [-3.15, 9.3, 44.26], [-3.43, 11.58, 44.1], [-3.2, 9.33, 42.09], [-6.31, 13.63, 41.86], [-3.45, 11.6, 41.78], [-5.58, 11.02, 41.42], [-3.36, 11.55, 39.45], [3.31, 4.73, 39.14], [-5.57, 11.0, 39.14], [-5.79, 13.23, 38.82], [-5.56, 11.01, 36.84], [-2.84, 11.16, 36.53], [-5.8, 13.25, 36.53], [-7.99, 12.7, 36.22], [-5.79, 13.27, 34.24], [-5.04, 10.63, 33.93], [-8.0, 12.72, 33.93], [-2.31, 10.77, 33.62], [-7.99, 12.73, 31.63], [-5.27, 12.88, 31.32], [-2.31, 10.79, 31.32], [-4.51, 10.24, 31.01], [-2.33, 10.71, 29.03], [-7.4, 12.33, 28.64], [-4.49, 10.19, 28.74], [-4.74, 12.34, 28.2], [-4.5, 10.07, 25.8], [-3.76, 7.46, 26.14], [-6.81, 9.49, 26.1], [-6.97, 11.69, 25.7], [-1.04, 9.89, 44.6], [-0.22, 7.23, 45.02], [2.76, 5.12, 44.26], [2.48, 7.4, 44.1], [2.71, 5.15, 42.09], [-0.4, 9.45, 41.86], [2.46, 7.42, 41.78], [0.33, 6.84, 41.42], [2.55, 7.37, 39.45], [-2.61, 8.91, 39.14], [0.35, 6.82, 39.14], [0.12, 9.05, 38.82], [0.35, 6.83, 36.84], [3.08, 6.98, 36.53], [0.12, 9.07, 36.53], [-2.08, 8.52, 36.22], [0.12, 9.09, 34.24], [0.88, 6.45, 33.93], [-2.08, 8.54, 33.93], [3.6, 6.59, 33.62], [-2.08, 8.55, 31.63], [0.65, 8.7, 31.32], [3.6, 6.61, 31.32], [1.4, 6.06, 31.01], [3.65, 6.63, 29.01], [-1.48, 8.14, 28.59], [1.5, 6.08, 28.62], [1.33, 8.33, 28.12], [1.53, 6.1, 26.26], [2.25, 3.43, 26.31], [-0.66, 5.46, 26.07], [-0.86, 7.7, 25.42]], "relaxed_positions_A": [[0.83, 4.13, 6.82], [-7.64, 8.57, 7.05], [-8.11, 10.65, 6.9], [-5.39, 14.08, 7.04], [1.49, 2.15, 7.22], [4.46, 6.32, 7.26], [2.37, 6.75, 7.06], [-3.62, 10.23, 7.41], [-1.2, 4.03, 7.4], [-9.64, 8.37, 7.44], [1.67, 5.17, 8.49], [5.08, 7.59, 8.77], [-6.75, 9.13, 8.83], [-7.91, 13.41, 8.8], [-7.57, 11.25, 8.91], [-1.66, 7.02, 8.82], [-5.45, 11.64, 9.07], [2.0, 3.0, 9.1], [-0.44, 5.22, 9.06], [-4.6, 9.59, 9.17], [-0.72, 8.26, 10.42], [4.23, 6.41, 10.55], [1.97, 6.21, 10.5], [-0.43, 2.23, 10.69], [-4.42, 12.55, 10.76], [-7.4, 8.36, 10.78], [-5.46, 14.49, 10.84], [-7.89, 10.52, 11.0], [-10.14, 10.32, 10.99], [-5.19, 8.43, 11.11], [-1.28, 7.18, 12.35], [-5.46, 11.49, 12.43], [-7.9, 13.77, 12.44], [-0.45, 5.08, 12.51], [1.67, 5.5, 12.59], [-4.24, 9.68, 12.59], [1.98, 3.36, 12.67], [0.83, 7.59, 12.75], [-10.99, 9.13, 12.76], [-7.59, 11.63, 12.83], [3.79, 8.36, 14.08], [-4.63, 12.68, 14.16], [-2.25, 6.5, 14.17], [-8.16, 10.13, 14.32], [4.43, 6.27, 14.4], [1.48, 2.09, 14.4], [-0.7, 2.41, 14.49], [2.25, 6.04, 14.64], [1.67, 8.22, 14.64], [-6.74, 12.55, 14.72], [-4.24, 9.27, 15.97], [2.12, 3.41, 16.05], [-0.83, 4.95, 16.06], [-10.85, 9.18, 16.13], [-1.67, 7.04, 16.21], [-7.59, 11.22, 16.21], [0.45, 7.46, 16.29], [4.94, 7.13, 16.37], [-6.36, 9.41, 16.38], [1.28, 5.36, 16.45], [-6.62, 12.45, 17.7], [1.28, 2.23, 17.78], [-3.93, 10.41, 17.79], [2.51, 6.41, 17.94], [-7.39, 8.36, 18.02], [-1.48, 4.18, 18.02], [-8.42, 10.31, 18.11], [-1.98, 6.31, 18.26], [-7.19, 14.49, 18.26], [0.7, 4.27, 18.34], [-7.23, 11.33, 19.6], [0.43, 7.3, 19.64], [-10.84, 9.62, 19.7], [-6.38, 9.24, 19.79], [-4.27, 9.62, 19.77], [1.67, 5.49, 19.81], [4.97, 7.56, 19.89], [-5.11, 11.74, 19.94], [-8.04, 13.31, 19.97], [-1.71, 7.41, 20.06], [0.79, 4.19, 21.36], [-7.6, 8.5, 21.56], [-8.15, 10.66, 21.42], [-5.16, 14.29, 21.54], [1.48, 2.1, 21.71], [4.41, 6.29, 21.63], [2.25, 6.61, 21.65], [-3.66, 10.25, 21.75], [-1.35, 3.97, 22.08], [-9.76, 8.4, 22.04], [1.66, 5.06, 23.11], [5.11, 7.6, 23.23], [-6.64, 9.33, 23.46], [-8.0, 13.39, 23.19], [-7.53, 11.41, 23.46], [-1.63, 7.12, 23.37], [-5.15, 11.85, 23.48], [2.06, 3.01, 23.57], [-0.42, 5.32, 23.65], [-4.6, 9.67, 23.57], [-2.13, 12.49, 6.82], [1.23, 8.57, 7.05], [0.76, 10.65, 6.9], [-2.43, 5.72, 7.04], [-1.47, 10.51, 7.22], [-4.41, 6.32, 7.26], [-6.49, 6.75, 7.06], [-0.66, 1.87, 7.41], [-4.16, 12.39, 7.4], [-0.77, 8.37, 7.44], [-7.2, 5.17, 8.49], [-3.79, 7.59, 8.77], [2.12, 9.13, 8.83], [-4.96, 5.05, 8.8], [1.3, 11.25, 8.91], [-4.62, 15.38, 8.82], [-2.5, 3.28, 9.07], [-0.96, 11.36, 9.1], [-3.39, 13.58, 9.06], [-1.64, 1.23, 9.17], [-9.59, 8.26, 10.42], [-4.64, 6.41, 10.55], [-6.9, 6.21, 10.5], [-3.39, 10.59, 10.69], [-1.47, 4.19, 10.76], [1.47, 8.36, 10.78], [-2.51, 6.13, 10.84], [0.98, 10.52, 11.0], [-1.27, 10.32, 10.99], [3.67, 8.43, 11.11], [-4.24, 15.54, 12.35], [-2.51, 3.13, 12.43], [-4.94, 5.41, 12.44], [-3.4, 13.44, 12.51], [-7.19, 5.5, 12.59], [-1.28, 1.32, 12.59], [-0.97, 11.72, 12.67], [-8.04, 7.59, 12.75], [-2.12, 9.13, 12.76], [-4.63, 3.27, 12.83], [-5.08, 8.36, 14.08], [-1.67, 4.32, 14.16], [-5.21, 14.86, 14.17], [0.7, 10.13, 14.32], [-4.43, 6.27, 14.4], [-1.48, 10.45, 14.4], [-3.66, 10.77, 14.49], [-6.62, 6.04, 14.64], [-7.19, 8.22, 14.64], [-3.79, 4.18, 14.72], [-1.28, 0.91, 15.97], [-0.83, 11.77, 16.05], [-3.79, 13.31, 16.06], [-1.98, 9.18, 16.13], [-4.63, 15.4, 16.21], [1.28, 11.22, 16.21], [-8.42, 7.46, 16.29], [-3.93, 7.13, 16.37], [2.51, 9.41, 16.38], [-7.59, 5.36, 16.45], [-3.66, 4.09, 17.7], [-1.67, 10.59, 17.78], [-0.97, 2.05, 17.79], [-6.36, 6.41, 17.94], [1.48, 8.36, 18.02], [-4.43, 12.54, 18.02], [0.45, 10.31, 18.11], [-4.94, 14.68, 18.26], [-4.24, 6.13, 18.26], [-2.25, 12.63, 18.34], [-4.22, 3.01, 19.6], [-8.42, 7.35, 19.71], [-2.0, 9.53, 19.62], [2.52, 9.25, 19.76], [-1.26, 1.35, 19.86], [-7.15, 5.57, 19.8], [-3.92, 7.51, 19.91], [-2.1, 3.43, 20.04], [-5.06, 4.96, 19.99], [-10.54, 7.5, 20.06], [-2.13, 12.6, 21.27], [1.22, 8.47, 21.34], [0.69, 10.62, 21.35], [-2.23, 5.92, 21.61], [-1.48, 10.45, 21.56], [-4.4, 6.28, 21.75], [-6.52, 6.65, 21.65], [-0.74, 1.83, 21.95], [-4.22, 12.37, 21.68], [-0.87, 8.38, 21.93], [-7.11, 5.05, 23.0], [-3.67, 7.75, 23.28], [1.81, 8.87, 23.38], [-5.0, 4.86, 23.22], [1.11, 11.11, 23.46], [-4.67, 15.28, 23.35], [-2.6, 2.97, 23.62], [-1.08, 11.29, 23.47], [-8.62, 6.22, 23.75], [3.85, 9.25, 23.54], [-10.91, 8.49, 44.38], [-4.17, 14.18, 44.8], [-1.19, 12.07, 44.05], [-7.38, 5.99, 43.88], [-1.25, 12.11, 41.87], [-10.27, 8.04, 41.65], [-7.4, 6.01, 41.57], [-3.62, 13.79, 41.2], [-7.32, 5.96, 39.23], [5.26, 7.5, 38.92], [-3.61, 13.77, 38.92], [-9.75, 7.65, 38.61], [-3.61, 13.79, 36.63], [-6.79, 5.57, 36.32], [-9.75, 7.66, 36.31], [-6.04, 15.47, 36.0], [-9.75, 7.68, 34.02], [-3.08, 13.4, 33.71], [-6.04, 15.49, 33.71], [-6.27, 5.18, 33.4], [-6.04, 15.51, 31.42], [-9.22, 7.29, 31.11], [-6.27, 5.2, 31.1], [-2.56, 13.01, 30.79], [-6.27, 5.15, 28.84], [-5.5, 15.13, 28.25], [-2.57, 12.94, 28.49], [-8.66, 6.78, 28.26], [-2.61, 12.87, 26.27], [-1.73, 10.33, 25.82], [-4.77, 12.36, 25.73], [-4.89, 14.62, 25.45], [-5.0, 4.31, 44.38], [1.74, 10.0, 44.8], [4.72, 7.89, 44.05], [-1.47, 1.81, 43.88], [4.67, 7.93, 41.87], [-4.36, 3.86, 41.65], [-1.49, 1.83, 41.57], [2.29, 9.61, 41.2], [-1.41, 1.78, 39.23], [-0.65, 11.68, 38.92], [2.3, 9.59, 38.92], [-3.84, 3.47, 38.61], [2.3, 9.61, 36.63], [-0.88, 1.39, 36.32], [-3.84, 3.48, 36.31], [-0.13, 11.29, 36.0], [-3.84, 3.5, 34.02], [2.83, 9.22, 33.71], [-0.13, 11.31, 33.71], [-0.36, 1.0, 33.4], [-0.13, 11.33, 31.42], [-3.31, 3.11, 31.11], [-0.36, 1.02, 31.1], [3.36, 8.83, 30.79], [-0.34, 1.03, 28.84], [0.43, 10.9, 28.45], [3.45, 8.84, 28.52], [-2.7, 2.67, 28.22], [3.56, 8.99, 25.7], [4.24, 6.24, 25.58], [1.3, 8.35, 25.68], [1.1, 10.6, 25.59], [-8.94, 11.28, 44.38], [-8.12, 8.61, 44.8], [-5.13, 6.5, 44.05], [-5.41, 8.78, 43.88], [-5.19, 6.53, 41.87], [-8.3, 10.83, 41.65], [-5.43, 8.8, 41.57], [-7.57, 8.22, 41.2], [-5.35, 8.75, 39.23], [1.32, 1.93, 38.92], [-7.55, 8.2, 38.92], [-7.78, 10.43, 38.61], [-7.55, 8.22, 36.63], [-4.82, 8.36, 36.32], [-7.78, 10.45, 36.31], [-9.98, 9.9, 36.0], [-7.78, 10.47, 34.02], [-7.02, 7.83, 33.71], [-9.98, 9.92, 33.71], [-4.3, 7.97, 33.4], [-9.98, 9.93, 31.42], [-7.25, 10.08, 31.11], [-4.3, 7.99, 31.1], [-6.5, 7.44, 30.79], [-4.29, 7.97, 28.84], [-9.43, 9.46, 28.55], [-6.5, 7.36, 28.54], [-6.63, 9.62, 28.17], [-6.5, 7.31, 26.31], [-5.67, 4.82, 25.97], [-8.64, 6.74, 25.95], [-8.88, 8.93, 25.91], [-3.03, 7.09, 44.38], [-2.2, 4.43, 44.8], [0.78, 2.32, 44.05], [0.5, 4.6, 43.88], [0.72, 2.35, 41.87], [-2.39, 6.65, 41.65], [0.48, 4.62, 41.57], [-1.65, 4.04, 41.2], [0.56, 4.57, 39.23], [-4.59, 6.11, 38.92], [-1.64, 4.02, 38.92], [-1.87, 6.25, 38.61], [-1.64, 4.03, 36.63], [1.09, 4.18, 36.32], [-1.87, 6.27, 36.31], [-4.07, 5.72, 36.0], [-1.87, 6.29, 34.02], [-1.11, 3.65, 33.71], [-4.07, 5.74, 33.71], [1.62, 3.79, 33.4], [-4.07, 5.75, 31.42], [-1.34, 5.9, 31.11], [1.61, 3.81, 31.1], [-0.59, 3.26, 30.79], [1.65, 3.83, 28.85], [-3.46, 5.33, 28.62], [-0.51, 3.27, 28.54], [-0.65, 5.54, 28.22], [-0.5, 3.28, 26.32], [0.49, 1.04, 25.27], [-2.67, 2.93, 25.99], [-2.78, 5.06, 25.99], [-6.97, 14.06, 44.38], [-6.15, 11.4, 44.8], [-3.16, 9.28, 44.05], [-3.44, 11.57, 43.88], [-3.22, 9.32, 41.87], [-6.33, 13.61, 41.65], [-3.46, 11.58, 41.57], [-5.6, 11.0, 41.2], [-3.38, 11.54, 39.23], [3.29, 4.72, 38.92], [-5.58, 10.98, 38.92], [-5.81, 13.22, 38.61], [-5.58, 11.0, 36.63], [-2.85, 11.15, 36.32], [-5.81, 13.24, 36.31], [-8.01, 12.69, 36.0], [-5.81, 13.25, 34.02], [-5.05, 10.61, 33.71], [-8.01, 12.7, 33.71], [-2.33, 10.76, 33.4], [-8.01, 12.72, 31.42], [-5.28, 12.87, 31.11], [-2.33, 10.78, 31.1], [-4.53, 10.22, 30.79], [-2.35, 10.7, 28.84], [-7.41, 12.32, 28.48], [-4.5, 10.17, 28.55], [-4.75, 12.33, 28.05], [-4.51, 10.07, 25.71], [-3.79, 7.44, 26.01], [-6.82, 9.46, 25.96], [-6.98, 11.67, 25.59], [-1.06, 9.88, 44.38], [-0.23, 7.22, 44.8], [2.75, 5.1, 44.05], [2.47, 7.39, 43.88], [2.69, 5.14, 41.87], [-0.42, 9.43, 41.65], [2.45, 7.4, 41.57], [0.32, 6.82, 41.2], [2.53, 7.36, 39.23], [-2.62, 8.9, 38.92], [0.33, 6.8, 38.92], [0.1, 9.04, 38.61], [0.33, 6.82, 36.63], [3.06, 6.97, 36.32], [0.1, 9.06, 36.31], [-2.1, 8.51, 36.0], [0.1, 9.07, 34.02], [0.86, 6.43, 33.71], [-2.1, 8.52, 33.71], [3.59, 6.58, 33.4], [-2.1, 8.54, 31.42], [0.63, 8.69, 31.11], [3.58, 6.6, 31.1], [1.39, 6.04, 30.79], [3.63, 6.62, 28.83], [-1.5, 8.13, 28.42], [1.48, 6.08, 28.46], [1.33, 8.31, 27.96], [1.53, 6.1, 26.09], [2.24, 3.42, 26.19], [-0.66, 5.46, 25.94], [-0.86, 7.69, 25.32]], "largest_force_eV_per_A": 0.069}, "notes_on_the_results": {"known_limit": "Where our DFT code holds a lanthanide's 4f shell in the core, it uses pslibrary's PAW files with an added f projector. That projector was set by agreement with VASP, so a repeat in VASP isn't wholly independent. ", "warnings": ["In the slab of RbHoO₂, the elements' potentials have shifted from the bulk's by amounts that differ by 0.39 eV, and their mean places its edges.", "The joined cell has rearranged, moving an atom of O in Lu₂O₃ by 1.2 Å, and another search could end elsewhere."]}, "run_times": ["structure search with the learned potential PET-MAD and D3 (392 atoms): 1,210 s on 16 vCPUs (AMD EPYC).", "r²SCAN+rVV10 potentials and edges of a bulk crystal in our DFT code (40 atoms): 13 s on 16 vCPUs (AMD EPYC).", "HSE06 band edges of a bulk crystal in our DFT code (40 atoms): 102 s on 60 vCPUs (AMD EPYC).", "r²SCAN+rVV10 potentials and edges of a bulk crystal in our DFT code (4 atoms): 5 s on 16 vCPUs (AMD EPYC).", "HSE06 band edges of a bulk crystal in our DFT code (4 atoms): 18 s on 16 vCPUs (AMD EPYC).", "r²SCAN+rVV10 relaxation of a slab in our DFT code, 5 runs (392 atoms): 3,812 to 6,379 s each on 60 vCPUs (Intel Xeon).", "r²SCAN+rVV10 single point of a slab in our DFT code, 2 runs (392 atoms): 1,011 to 1,666 s each on 60 vCPUs (Intel Xeon).", "r²SCAN+rVV10 relaxation of a slab in our DFT code, 2 runs (200 atoms): 2,210 to 4,450 s each on 16 vCPUs (Intel Xeon).", "r²SCAN+rVV10 single point of a slab in our DFT code, 2 runs (200 atoms): 726 to 746 s each on 16 vCPUs (Intel Xeon).", "r²SCAN+rVV10 relaxation of a slab in our DFT code (192 atoms): 1,417 s on 16 vCPUs (Intel Xeon).", "r²SCAN+rVV10 single point of a slab in our DFT code (192 atoms): 224 s on 16 vCPUs (Intel Xeon)."]}